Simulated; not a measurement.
{"material": "R-3 Pd₂₀Te₇(11-20) on P-3m1 La₂O₃(0001)", "family": "metals on semiconductors and insulators", "design": {"substrate": "La2O3", "film": "Pd20Te7", "fit": 1}, "method": "One abrupt interface between two stoichiometric slabs in vacuum, at 0 K, with the film strained to the substrate. Indices are on the axes of each space group's standard setting. Each crystal was relaxed beforehand in r²SCAN+rVV10 in VASP. The learned potential PET-MAD ranked its faces and endings, and with D3 chose the arrangement, and but for magnetic metals and some other magnets set the film's thinning and inner displacements and each slab's far face, which DFT holds as they are. r²SCAN+rVV10 in our DFT code (PAW, 480 eV, dipole correction) relaxed up to 6 Å on each side of the interface, and the same atoms of each slab alone, for up to three pairs of endings. The values are those of the pair with the highest work of separation less the cost of its two cuts, which is the potential's less what the bare slabs gain in DFT. Band edges are those of the unstrained bulk crystals in HSE06, plus any spin–orbit shift from r²SCAN in VASP, lined up by the atoms' potentials in each slab's middle, and followed to the interface along any field there.", "check_against_measurements": {"summary": "The barriers were compared with published measurements on 249 pairs, whatever face was measured and with a pair's two barriers related by its measured gap, and were 0.45 eV off for electrons and 0.53 for holes (root mean square), with the largest misses on wide gaps. Their differences between two substrates under one metal beat predicting none, though for electrons only narrowly without the gaps of over 5 eV, but those between two metals on one substrate didn't: they were 0.44 eV off against 0.38, though 70% of those measured at 0.2 eV or more had the right sign. The works were compared with those of 62 pairs, mostly from liquid drops on ceramics or glass and then raised by 28% (the median by which the solid metals' calculated surface energies exceed their liquids' measured surface tensions), and were 0.76 J/m² too high on average, most of all on nitrides, SiC and diamond, and their differences were worse than predicting none (1.04 against 0.54 J/m²). The dipole is unchecked. Where two metals' barriers were calculated to differ by 0.65 eV or more, the measured difference was typically a third of that, so a ranking of metals is the calculation's, and may not hold in real contacts. The 25 electron barriers that were calculated at 0.6 eV or less, with 1.5 eV or more for holes, were 0.5 eV too low on average. About a fifth of the library was added after this comparison: most of its magnets, ordered alloys and semimetals, every crystal of over 24 atoms, and those with Pr, Nd or a noble gas. Eleven electron barriers with those metals, seven of them Cr's, were then 0.77 eV off, or 0.43 without Cr on BN, which was 2.2 eV too low. Three more were stopped unfinished.", "properties": {"electron barrier": {"bar": "missed, with an error in a change of substrate of 0.63 eV, against a bar of 0.40 and 1.31 for predicting no change", "least_change_taken_as_resolved": "0.65 eV"}, "hole barrier": {"bar": "missed, with an error in a change of substrate of 0.80 eV, against a bar of 0.40 and 1.71 for predicting no change", "least_change_taken_as_resolved": "0.8 eV"}}, "failed": {"a barrier's change between two metals on one substrate": "an error of 0.44 eV, against a bar of 0.40 and 0.38 for predicting no change", "work of separation": "an error in a change of 1.04 J/m², against a bar of 0.45 and 0.54 for predicting no change"}}, "known_limit": "Against measurements of liquid metals on crystals with a gap, this method's works of separation did worse than predicting no change. They are those of ideal, clean faces, and can be many times the measured ones, above all on diamond, SiC and nitrides.", "warnings": ["Only those faces of Pd₂₀Te₇ that have small cells were tried, so it may have one of lower energy.", "Nothing tests how far the two crystals would react in time, or whether this interface could be grown. Other faces, endings or oxygen contents can give very different values."], "caution": "Some of these results are doubtful; see the notes after them.", "substrate": {"formula": "La2O3", "space_group": "P-3m1", "lattice_lengths_A": [3.924, 3.924, 6.077], "face": "(0001)", "cells_in_the_ending": 1, "outer_planes_before_relaxing": "O, La at 0.7 Å, O at 2.1 Å", "on_the_relaxed_bare_face": "each element's outermost atom lies at a depth of 0.0 Å for O and 0.6 Å for La", "hse06_gap_eV": 5.27, "r2scan_rvv10_gap_without_spin_orbit_coupling_eV": 4.18, "spin_orbit_coupling_included": true, "bare_ionisation_energy_eV": 6.37, "bare_electron_affinity_eV": 1.09}, "film": {"formula": "Pd20Te7", "space_group": "R-3", "lattice_lengths_A": [11.879, 11.879, 11.262], "face": "(11-20)", "cells_in_the_ending": 1, "outer_planes_before_relaxing": "Pd₂Te, Pd₃ at 0.6 Å, PdTe at 0.9 Å, Pd at 1.2 Å", "on_the_relaxed_bare_face": "each element's outermost atom lies at a depth of 0.0 Å for Te and 0.5 Å for Pd", "note": "The lattice lengths are the unstrained crystal's, and the bare levels the strained film's.", "bare_work_function_eV": 4.86}, "fit": "1 cell of Pd₂₀Te₇(11-20) on 6 of La₂O₃(0001), with [1-10-1] along [11-20], in 80.0 Å² and 144 atoms; the film is strained by +4.5% and −0.9% in the plane and −2.2% along its normal", "values": {"electron_barrier_eV": 2.7, "hole_barrier_eV": 2.57, "work_of_separation_J_per_m2": 0.88, "shortest_distance_across_A": 2.18, "interface_dipole_eV": 1.07}, "standard_errors": {}, "definitions": {"electron_barrier_eV": "The substrate's conduction edge less the Fermi level.", "hole_barrier_eV": "The Fermi level less the substrate's valence edge.", "work_of_separation_J_per_m2": "The energy to part the interface into two relaxed slabs, with the film still strained.", "shortest_distance_across_A": "The shortest distance between an atom of the substrate and one of the film.", "interface_dipole_eV": "How far joining raises the film's levels against the substrate's, from where a common vacuum level puts them."}, "search": ["the learned potential PET-MAD, with D3's dispersion, relaxed 48 placings of 3 pairs of endings, and has a work of separation of 1.00 J/m² for this one", "La₂O₃ ends, before relaxing and in one cell of its face, in O, La at 0.7 Å, O at 2.1 Å", "Pd₂₀Te₇ ends, before relaxing and in one cell of its face, in Pd₂Te, Pd₃ at 0.6 Å, PdTe at 0.9 Å, Pd at 1.2 Å"], "other_endings": ["in the same DFT with Pd₂₀Te₇ ending in Pd₂Te, Pd₂Te at 1.0 Å, Pd₃ at 1.4 Å, PdTe at 1.8 Å, which ranks 0.06 J/m² behind: electron barrier 2.77 eV, hole barrier 2.50 eV, dipole +0.86 eV and work of separation 0.86 J/m², with a bare work function of 4.73 eV for Pd₂₀Te₇ and Pd–O nearest across (its joined cell's furthest atom, of Pd, moved 0.82 Å)", "in the same DFT with Pd₂₀Te₇ ending in Pd₂Te, Pd₂Te at 0.7 Å, Pd₂Te at 1.6 Å, Pd₃ at 2.1 Å, which ranks 0.13 J/m² behind: electron barrier 2.89 eV, hole barrier 2.39 eV, dipole +0.76 eV and work of separation 0.74 J/m², with a bare work function of 4.74 eV for Pd₂₀Te₇ and Pd–O nearest across (its joined cell's furthest atom, of O, moved 0.87 Å)"], "bonding": "shortest distance across 2.18 Å (Pd–O, the film's atom first); contacts within 1.17 times their covalent radii and 0.7 Å of both atoms' shortest: Pd–O 6.2 per nm² at 2.18–2.33 Å, Pd–La 6.2 per nm² at 3.31–3.83 Å, Te–La 3.7 per nm² at 3.44–3.57 Å", "structure": {"cell_A": [[-7.848, 0.0, 0.0], [1.962, -10.195, 0.0], [0.0, 0.0, 43.2]], "symbols": "O La O La O O La O La O O La O La O O La O La O O La O La O O La O La O O La O La O O La O La O O La O La O O La O La O O La O La O O La O La O O La O La O O La O La O O La O La O O La O La O O La O La O O La O La O Te Pd Pd Pd Pd Te Pd Pd Te Pd Pd Pd Te Pd Pd Pd Pd Te Pd Pd Te Pd Pd Pd Te Pd Pd Te Pd Pd Pd Pd Te Pd Pd Te Pd Pd Pd Te Pd Pd Pd Pd Te Pd Pd Te Pd Pd Pd Te Pd Pd", "substrate_atoms": 90, "positions_from_the_learned_potential_A": [[-3.93, -4.53, 7.11], [-1.96, -5.67, 7.74], [-3.92, -6.79, 9.27], [-3.93, -4.53, 10.76], [-1.96, -5.66, 11.44], [-3.92, -4.53, 13.2], [-1.96, -5.66, 13.86], [-3.92, -6.8, 15.35], [-3.92, -4.53, 16.84], [-1.96, -5.66, 17.5], [-3.95, -4.52, 19.34], [-1.97, -5.72, 19.97], [-3.62, -7.07, 21.35], [-3.81, -4.44, 23.27], [-1.9, -5.7, 23.73], [-5.89, -1.14, 7.11], [-3.93, -2.27, 7.74], [-5.88, -3.39, 9.27], [-5.89, -1.13, 10.76], [-3.92, -2.26, 11.44], [-5.89, -1.13, 13.2], [-3.92, -2.27, 13.86], [-5.89, -3.4, 15.35], [-5.89, -1.13, 16.84], [-3.92, -2.27, 17.5], [-5.87, -1.13, 19.19], [-3.98, -2.23, 19.98], [-5.98, -2.9, 21.51], [-5.92, -1.17, 23.15], [-3.83, -2.17, 23.79], [-0.0, -4.53, 7.11], [-5.89, -5.67, 7.74], [0.0, -6.79, 9.27], [-0.0, -4.53, 10.76], [-5.88, -5.66, 11.44], [0.0, -4.53, 13.2], [-5.89, -5.66, 13.86], [0.0, -6.8, 15.35], [0.0, -4.53, 16.84], [-5.89, -5.66, 17.5], [0.02, -4.51, 19.36], [-5.89, -5.64, 20.0], [-0.24, -6.87, 21.4], [0.01, -4.51, 22.95], [-5.73, -5.54, 22.49], [-1.96, -1.14, 7.11], [-0.0, -2.27, 7.74], [-1.96, -3.39, 9.27], [-1.96, -1.13, 10.76], [0.0, -2.26, 11.44], [-1.96, -1.13, 13.2], [0.0, -2.27, 13.86], [-1.96, -3.4, 15.35], [-1.96, -1.13, 16.84], [0.0, -2.27, 17.5], [-1.99, -1.15, 19.3], [0.05, -2.21, 19.95], [-1.99, -3.45, 21.69], [-1.91, -1.16, 22.91], [-0.07, -2.33, 23.83], [-1.96, -7.93, 7.11], [-0.0, -9.07, 7.74], [-1.96, -10.19, 9.27], [-1.96, -7.93, 10.76], [0.0, -9.06, 11.44], [-1.96, -7.93, 13.2], [0.0, -9.06, 13.86], [-3.92, 0.0, 15.35], [-1.96, -7.93, 16.84], [0.0, -9.06, 17.5], [-1.94, -7.96, 19.18], [-0.05, -9.08, 19.93], [-3.96, -0.01, 21.41], [-2.0, -7.94, 22.91], [0.04, -9.06, 23.35], [-5.89, -7.93, 7.11], [-3.93, -9.07, 7.74], [-5.88, -10.19, 9.27], [-5.89, -7.93, 10.76], [-3.92, -9.06, 11.44], [-5.89, -7.93, 13.2], [-3.92, -9.06, 13.86], [0.0, 0.0, 15.35], [-5.89, -7.93, 16.84], [-3.92, -9.06, 17.5], [-5.9, -7.91, 19.39], [-3.87, -9.08, 19.93], [-0.01, -0.08, 21.45], [-5.89, -7.94, 22.66], [-4.09, -9.04, 23.57], [-2.18, -3.74, 36.09], [-3.73, -5.76, 35.36], [-0.57, -1.63, 35.66], [0.21, -4.43, 35.25], [-2.56, -10.0, 35.16], [-5.86, -2.08, 35.41], [-1.06, -7.11, 34.39], [-6.08, -7.12, 34.39], [0.16, -9.55, 34.71], [-2.86, -1.91, 34.18], [-5.18, -9.98, 34.01], [-5.24, -4.15, 33.84], [-3.58, -7.81, 33.85], [-2.11, -4.62, 33.51], [-0.09, -2.59, 33.18], [-1.68, -9.5, 32.7], [-5.23, -1.5, 32.82], [0.44, -5.49, 32.78], [0.84, -8.45, 32.12], [-4.81, -6.16, 31.91], [-3.56, -3.39, 31.75], [-1.98, -6.73, 31.6], [-2.12, -1.24, 31.41], [-4.25, -8.91, 31.45], [-7.25, -1.17, 31.2], [-1.04, -3.96, 30.95], [-6.05, -3.7, 30.99], [-1.11, -8.83, 30.27], [-4.66, -0.82, 30.13], [0.47, -6.32, 30.23], [1.3, -9.84, 29.47], [-3.25, -5.06, 29.59], [-4.93, -7.11, 29.52], [-2.02, -2.24, 28.78], [-7.07, -2.12, 28.76], [-0.72, -4.54, 28.16], [-1.59, -7.06, 28.37], [-5.89, -4.76, 28.45], [-3.98, -9.21, 28.4], [-4.52, -2.52, 28.03], [-1.13, -9.94, 27.93], [1.11, -7.72, 27.69], [-2.94, -4.06, 26.72], [-4.08, -6.45, 27.02], [-0.62, -0.54, 26.88], [-0.38, -3.05, 25.94], [-5.78, -0.97, 26.42], [-2.51, -8.45, 26.25], [-3.04, -1.47, 25.78], [-1.21, -5.92, 25.81], [-5.59, -3.8, 25.85], [-6.35, -6.28, 25.53], [-0.05, -8.94, 25.48], [-5.07, -8.83, 25.61]], "relaxed_positions_A": [[-3.93, -4.53, 7.11], [-1.96, -5.67, 7.74], [-3.92, -6.79, 9.27], [-3.93, -4.53, 10.76], [-1.96, -5.66, 11.44], [-3.92, -4.53, 13.2], [-1.96, -5.66, 13.86], [-3.92, -6.8, 15.35], [-3.92, -4.53, 16.84], [-1.96, -5.66, 17.5], [-3.95, -4.51, 19.35], [-1.97, -5.71, 19.95], [-3.64, -6.99, 21.37], [-3.8, -4.46, 23.18], [-1.91, -5.69, 23.72], [-5.89, -1.14, 7.11], [-3.93, -2.27, 7.74], [-5.88, -3.39, 9.27], [-5.89, -1.13, 10.76], [-3.92, -2.26, 11.44], [-5.89, -1.13, 13.2], [-3.92, -2.27, 13.86], [-5.89, -3.4, 15.35], [-5.89, -1.13, 16.84], [-3.92, -2.27, 17.5], [-5.88, -1.12, 19.2], [-3.98, -2.23, 19.98], [-5.94, -2.97, 21.49], [-5.9, -1.15, 23.12], [-3.83, -2.2, 23.75], [-0.0, -4.53, 7.11], [-5.89, -5.67, 7.74], [0.0, -6.79, 9.27], [-0.0, -4.53, 10.76], [-5.88, -5.66, 11.44], [0.0, -4.53, 13.2], [-5.89, -5.66, 13.86], [0.0, -6.8, 15.35], [0.0, -4.53, 16.84], [-5.89, -5.66, 17.5], [0.03, -4.51, 19.35], [-5.88, -5.63, 20.01], [-0.24, -6.83, 21.4], [0.0, -4.53, 22.92], [-5.76, -5.57, 22.57], [-1.96, -1.14, 7.11], [-0.0, -2.27, 7.74], [-1.96, -3.39, 9.27], [-1.96, -1.13, 10.76], [0.0, -2.26, 11.44], [-1.96, -1.13, 13.2], [0.0, -2.27, 13.86], [-1.96, -3.4, 15.35], [-1.96, -1.13, 16.84], [0.0, -2.27, 17.5], [-1.98, -1.14, 19.32], [0.05, -2.22, 19.95], [-1.96, -3.44, 21.66], [-1.88, -1.17, 22.96], [-0.03, -2.36, 23.84], [-1.96, -7.93, 7.11], [-0.0, -9.07, 7.74], [-1.96, -10.19, 9.27], [-1.96, -7.93, 10.76], [0.0, -9.06, 11.44], [-1.96, -7.93, 13.2], [0.0, -9.06, 13.86], [-3.92, 0.0, 15.35], [-1.96, -7.93, 16.84], [0.0, -9.06, 17.5], [-1.94, -7.97, 19.2], [-0.05, -9.07, 19.94], [-4.0, -0.03, 21.42], [-2.0, -7.92, 22.89], [0.03, -9.07, 23.29], [-5.89, -7.93, 7.11], [-3.93, -9.07, 7.74], [-5.88, -10.19, 9.27], [-5.89, -7.93, 10.76], [-3.92, -9.06, 11.44], [-5.89, -7.93, 13.2], [-3.92, -9.06, 13.86], [0.0, 0.0, 15.35], [-5.89, -7.93, 16.84], [-3.92, -9.06, 17.5], [-5.9, -7.92, 19.43], [-3.88, -9.09, 19.93], [0.05, -0.13, 21.49], [-5.87, -7.95, 22.65], [-4.04, -9.02, 23.53], [-2.21, -3.76, 36.13], [-3.76, -5.78, 35.4], [-0.6, -1.65, 35.7], [0.18, -4.45, 35.29], [-2.59, -10.01, 35.2], [-5.9, -2.1, 35.45], [-1.09, -7.13, 34.43], [-6.11, -7.14, 34.43], [0.13, -9.57, 34.75], [-2.89, -1.93, 34.22], [-5.21, -10.0, 34.05], [-5.27, -4.17, 33.88], [-3.61, -7.83, 33.89], [-2.14, -4.64, 33.55], [-0.12, -2.61, 33.22], [-1.71, -9.52, 32.73], [-5.26, -1.51, 32.86], [0.4, -5.51, 32.82], [0.81, -8.47, 32.16], [-4.84, -6.18, 31.95], [-3.59, -3.41, 31.79], [-2.01, -6.75, 31.64], [-2.15, -1.26, 31.44], [-4.28, -8.93, 31.49], [-7.28, -1.19, 31.24], [-1.07, -3.97, 30.99], [-6.08, -3.72, 31.03], [-1.14, -8.85, 30.31], [-4.71, -0.88, 30.2], [0.46, -6.34, 30.24], [1.26, -9.87, 29.51], [-3.26, -5.04, 29.62], [-4.92, -7.11, 29.56], [-1.99, -2.22, 28.82], [-7.06, -2.15, 28.82], [-0.74, -4.55, 28.21], [-1.63, -7.08, 28.41], [-5.91, -4.77, 28.46], [-4.0, -9.25, 28.44], [-4.52, -2.49, 28.06], [-1.2, -9.98, 27.98], [1.08, -7.74, 27.75], [-2.95, -4.07, 26.78], [-4.07, -6.47, 27.04], [-0.69, -0.54, 26.89], [-0.37, -3.1, 25.95], [-5.88, -1.01, 26.45], [-2.5, -8.49, 26.29], [-3.15, -1.44, 25.79], [-1.19, -5.94, 25.83], [-5.59, -3.79, 25.87], [-6.33, -6.29, 25.63], [-0.01, -8.88, 25.47], [-5.06, -8.82, 25.62]], "largest_force_eV_per_A": 0.034}, "notes_on_the_results": {"warnings": ["In the joined cell, through much of the slab of Pd₂₀Te₇, some distances between neighbours have changed by about 0.3 Å beyond any strain, so it may no longer have the structure that is named."]}, "run_times": ["structure search with the learned potential PET-MAD and D3 (144 atoms): 330 s on 16 vCPUs (AMD EPYC).", "r²SCAN+rVV10 potentials and edges of a bulk crystal in our DFT code (5 atoms): 6 s on 16 vCPUs (AMD EPYC).", "HSE06 band edges of a bulk crystal in our DFT code (5 atoms): 7 s on 16 vCPUs (AMD EPYC).", "r²SCAN+rVV10 relaxation of a slab in our DFT code, 7 runs (54 to 144 atoms): 76 to 607 s each on 16 vCPUs (AMD EPYC, Intel Xeon).", "r²SCAN+rVV10 single point of a slab in our DFT code, 7 runs (54 to 144 atoms): 92 to 458 s each on 16 vCPUs (AMD EPYC, Intel Xeon)."]}